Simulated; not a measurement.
{"formula": "VIr3In2", "space_group": "P4/mmm", "property": "plasma frequency and Fermi velocity", "method": {"name": "r²SCAN", "program": "The DFT code and BoltzTraP2 26.3.1", "known_error": "In our tests on 28 metals, its plasma frequencies missed the measured ones by 13% in the median and were mostly too high, most of all in the magnets Fe and FeSn, at 1.7 and 2.6 times the measured."}, "notes": ["BoltzTraP2 interpolated the bands from 731 irreducible k-points. The sums over the Fermi surface are at 300 K, without spin–orbit coupling. The plasma frequency is Drude's, unscreened. All electrons are taken to have one mean free path λ, which isn't calculated. Correlations that make electrons heavier are left out.", "These are the figures of the magnetic order that is given, and can change much with that order.", "The remaining notes are on the crystal's structure and ground state.", "r²SCAN can give a metal moments that are too large, or that the real one lacks, and can choose the wrong order."], "caution": "The crystal's structure or ground state is in some doubt; see the notes after the results.", "values": {"plasma_frequency_eV": 4.53, "rms_fermi_velocity_1e5_m_per_s": 4.85, "resistivity_times_mean_free_path_1e-16_ohm_m2": 13.0, "lowest_plasma_frequency_eV": 3.9, "highest_plasma_frequency_eV": 4.81, "resistivity_times_mean_free_path_along_best_axis_1e-16_ohm_m2": 11.3, "resistivity_times_mean_free_path_along_worst_axis_1e-16_ohm_m2": 18.8}, "structure": {"cell": {"a": 2.938, "c": 10.974}, "sites": [["V", "1a", 0, 0, 0], ["Ir", "1d", 0.5, 0.5, 0.5], ["Ir", "2h", 0.5, 0.5, 0.1447], ["In", "2g", 0, 0, 0.328]], "relaxed_in": "r²SCAN", "starting_structure": "a guess, made by putting other elements into a known structure and scaling its cell"}, "ground_state": {"method": "r²SCAN", "program": "dft", "energy_above_hull_meV_per_atom": 138, "magnetic_order": "antiferromagnetic", "kind_of_order_is_decided_in_this_method": false}, "notes_on_the_results": {"notes": ["The plasma frequency is 4.81 eV in the ab plane and 3.90 along c, with a root mean square of 4.53. On their own k-mesh, these sums have 0.53 states per eV and atom at the Fermi level.", "The resistivity times λ is 11.3 × 10⁻¹⁶ Ω m² in the ab plane and 18.8 along c, with a harmonic mean of 13.0.", "The remaining notes are on the crystal's structure and ground state.", "The crystal's relaxation moved far from the starting structure.", "The magnetic order is undecided, since the lowest states are too close to rank with confidence."]}, "run_times": {"this_property": ["r²SCAN single point with band energies, 8 runs (12 atoms, 576 k-points, spin-polarised): from 20 s (bands at 63 k-points) to 50 s (bands at 320 k-points) on 16 vCPUs (AMD EPYC), summing to 4.9 min.", "BoltzTraP2, band interpolation and Boltzmann transport, 4 runs (12 atoms, 28 bands): from 14 s (126 irreducible k-points) to 18 s (731 irreducible k-points) on 4 vCPUs (AMD EPYC), summing to 61 s.", "Together these used 82 vCPU-minutes."]}}